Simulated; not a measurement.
{"formula": "RbFeTe2", "space_group": "C2/c", "property": "orbital make-up of the electronic states", "method": {"name": "r²SCAN+rVV10, with Löwdin's projections of the states", "program": "our DFT code", "known_error": "In our tests on 61 crystals, our DFT code and VASP agreed within 0.05 eV on a centre and 1 point on a share nine times in ten, but another choice of orbitals often changes a share by 10 to 60% of itself, and typically moves a centre by 0.1 eV, or by 0.3 for an early metal's d and 0.7 for a metal's p."}, "notes": ["Our DFT code projects the states on free atoms' orbitals, made orthogonal by Löwdin's method, and our own script averages over energy, so counts and shares are approximate.", "A shell's centre is the mean energy of the middle 80% of its filled states, over all its element's atoms, and its marks are the means around their 10% and 90% points. Its count includes its share of the bonds, so a formally empty shell has one too.", "Energies are from the valence-band top, and states are counted down to −12 eV, or −17 for Rb 4p, Te 5s and Te 5p. A shell may have gaps between its marks, so its centre is a mean and needn't be a level. Weight in a distant band can pull a mark far out, and the centre too.", "The shares of the highest filled and the lowest empty state are means over any states that are degenerate with them. Those within 0.3 eV can differ, since a flatter band nearby can outweigh that state.", "The rest of the states lies in shells that aren't named, such as most elements' outer s, or in no orbital, as between the atoms. Most metals' empty p shells aren't projected on, so their neighbours' counts and shares take in part of that weight.", "These states are calculated without spin–orbit coupling, which would split Rb 4p and Te 5p.", "The remaining notes are on the crystal's structure and ground state.", "r²SCAN's large moments can open a gap in a chalcogenide or pnictide of Fe, Co or Ni that is really a metal, as FeSe is, though a real gap may also be over twice as wide.", "r²SCAN+rVV10 can choose the wrong magnetic order, or give one to a crystal that really has none."], "values": {"filled_shells": {"Rb 4p": {"electrons_per_atom": 6.0, "centre_eV": -11.37, "lower_mark_eV": -11.6, "upper_mark_eV": -10.9}, "Fe 3d": {"electrons_per_atom": 6.5, "centre_eV": -3.64, "lower_mark_eV": -4.6, "upper_mark_eV": -1.3}, "Te 5s": {"electrons_per_atom": 1.9, "centre_eV": -10.77, "lower_mark_eV": -11.6, "upper_mark_eV": -8.7}, "Te 5p": {"electrons_per_atom": 4.8, "centre_eV": -2.16, "lower_mark_eV": -4.1, "upper_mark_eV": -0.6}}, "shares_within_0.3_eV_of_the_valence_band_top_percent": {"Te 5p": 84, "Fe 3d": 13, "the rest": 3}, "shares_within_0.3_eV_of_the_conduction_band_bottom_percent": {"Fe 3d": 73, "Te 5p": 20, "Te 5s": 1, "the rest": 6}, "shares_of_the_highest_filled_state_percent": {"Te 5p": 84, "Fe 3d": 13, "the rest": 3}, "shares_of_the_lowest_empty_state_percent": {"Fe 3d": 77, "Te 5p": 16, "Te 5s": 1, "the rest": 5}}, "structure": {"cell": {"a": 7.811, "b": 12.753, "c": 6.098, "beta": 113.54}, "sites": [["Rb", "4e", 0, 0.1352, 0.25], ["Fe", "4e", 0, 0.5028, 0.25], ["Te", "8f", 0.2002, 0.3846, 0.1061]], "relaxed_in": "r²SCAN+rVV10", "starting_structure": "a guess, made by putting other elements into another crystal's structure, and relaxing or resizing it with learned potentials"}, "ground_state": {"method": "r²SCAN+rVV10", "program": "our DFT code", "energy_above_hull_meV_per_atom": 0, "magnetic_order": "antiferromagnetic"}, "notes_on_the_results": {"notes": ["The highest energy at which Rb 4p holds most of the states is −11.04 eV, with no empty range between that and the next filled states."]}, "run_times": {"this_property": ["Our DFT code, r²SCAN+rVV10 single point with density of states (8 atoms, 150 k-points, 810-point k-mesh for the density of states, spin-polarised): 94 s on 16 vCPUs (AMD EPYC)."]}}